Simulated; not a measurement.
{"formula": "HfNb15", "space_group": "Pm-3m", "property": "orbital make-up of the electronic states", "method": {"name": "r²SCAN, with Löwdin's projections of the states", "program": "our DFT code", "known_error": "In our tests on 61 crystals, our DFT code and VASP agreed within 0.05 eV on a centre and 1 point on a share nine times in ten, but another choice of orbitals often changes a share by 10 to 60% of itself, and typically moves a centre by 0.1 eV, or by 0.3 for an early metal's d and 0.7 for a metal's p."}, "notes": ["Our DFT code projects the states on free atoms' orbitals, made orthogonal by Löwdin's method, and our own script averages over energy, so counts and shares are approximate.", "A shell's centre is the mean energy of the middle 80% of its filled states, over all its element's atoms, and its marks are the means around their 10% and 90% points. Its count includes its share of the bonds, so a formally empty shell has one too.", "Energies are from the Fermi level, and states are counted down to −17 eV. A shell may have gaps between its marks, so its centre is a mean and needn't be a level. Weight in a distant band can pull a mark far out, and the centre too.", "Densities of states are of both spins, and are converged to about 5%, except beside narrow peaks and in dips. Those at the Fermi level are averaged over about 0.1 eV, so beside a steep edge they take in its tail.", "The rest of the states lies in shells that aren't named, such as most elements' outer s, or in no orbital, as between the atoms. Most metals' empty p shells aren't projected on, so their neighbours' counts and shares take in part of that weight.", "These states are calculated without spin–orbit coupling, which would split Hf 5d."], "structure": {"cell": {"a": 6.636}, "sites": [["Hf", "1a", 0, 0, 0], ["Nb", "1b", 0.5, 0.5, 0.5], ["Nb", "3c", 0, 0.5, 0.5], ["Nb", "3d", 0.5, 0, 0], ["Nb", "8g", 0.2536, 0.2536, 0.2536]], "relaxed_in": "r²SCAN", "starting_structure": "a guess, made by putting other elements into another crystal's structure, and relaxing or resizing it with learned potentials"}, "values": {"filled_shells": {"Hf 5d": {"electrons_per_atom": 2.9, "centre_eV": -1.6, "lower_mark_eV": -3.2, "upper_mark_eV": -0.2}, "Nb 4d": {"electrons_per_atom": 4.2, "centre_eV": -1.63, "lower_mark_eV": -3.2, "upper_mark_eV": -0.3}}, "states_at_the_fermi_level_per_eV_per_atom": 1.46, "mean_states_per_eV_per_atom_in_ranges_from_the_fermi_level": {"−1.5 to 0 eV": 1.53, "−0.3 to 0 eV": 1.73, "0 to 0.3 eV": 1.26, "0 to 1.5 eV": 0.68}, "shares_at_the_fermi_level_percent": {"Nb 4d": 80, "Hf 5d": 6, "the rest": 14}, "states_at_the_fermi_level_per_eV_per_atom_of_its_element": {"Hf 5d": 1.41, "Nb 4d": 1.24}}, "ground_state": {"method": "r²SCAN", "program": "our DFT code", "energy_above_hull_meV_per_atom": 20, "magnetic_order": "none"}, "notes_on_the_results": {"notes": ["Within 1.5 eV of the Fermi level the density of states, per eV and atom and averaged over about 0.1 eV, is highest (2.03) at the lower end of that range. Within 1.5 eV of the Fermi level it is lowest (0.37) at +1.05 eV."]}, "run_times": {"this_property": ["Our DFT code, r²SCAN single point with density of states (16 atoms, 6×6×6 k-mesh, 10×10×10 k-mesh for the density of states): 18 s on 16 vCPUs (AMD EPYC)."]}}